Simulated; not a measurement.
{"formula": "La6Sb4O12Se3", "space_group": "Fd-3m", "property": "elastic stiffness", "method": {"name": "r²SCAN, from the stresses under strains of about 1% with the atoms relaxed, at 0 K", "program": "dft", "known_error": "In our tests of r²SCAN on semiconductors and insulators without moments, the bulk modulus was typically 6% from the measured one (167 crystals), and the shear modulus 4%, mostly too high (57)."}, "notes": ["The constants are the independent ones, in Voigt's notation.", "The first three moduli are a polycrystal's, as Hill's means of Reuss's and Voigt's bounds, and they give the sound speeds and the Debye temperature. The hydrostatic bulk modulus is a single crystal's, in the limit of zero pressure. The minimum conductivity is Cahill's estimate of what vibrations alone would carry in the same solid fully disordered, at high temperature, and isn't the crystal's.", "An elastically stable crystal can still have unstable vibrations.", "The values leave out spin–orbit coupling.", "The remaining notes are on the crystal's structure and ground state.", "The gap in r²SCAN is typically 20 to 30% too narrow, by our tests."], "structure": {"origin_choice": 2, "cell": {"a": 15.487}, "sites": [["La", "48f", 0.3247, 0.125, 0.125], ["Sb", "32e", 0.2856, 0.2856, 0.2856], ["O", "96g", 0.0317, 0.0317, 0.8444], ["Se", "8a", 0.125, 0.125, 0.125], ["Se", "16d", 0.5, 0.5, 0.5]], "relaxed_in": "r²SCAN", "starting_structure": "a guess, made by putting other elements into another crystal's structure, and relaxing or resizing it with learned potentials"}, "values": {"bulk_modulus_GPa": 89.2, "shear_modulus_GPa": 35.5, "young_modulus_GPa": 94.1, "poisson_ratio": 0.32, "elastically_stable": true, "elastic_constants_GPa": {"C11": 135, "C12": 66.5, "C44": 36.6}, "density_g_per_cm3": 6.26, "hydrostatic_bulk_modulus_GPa": 89.2, "bulk_modulus_bounds_GPa": [89.2, 89.2], "shear_modulus_bounds_GPa": [35.5, 35.6], "universal_anisotropy_index": 0.01, "bulk_over_shear_modulus": 2.51, "young_moduli_along_x_y_z_GPa": [90.6, 90.6, 90.6], "linear_compressibilities_along_x_y_z_per_TPa": [3.74, 3.74, 3.74], "longitudinal_sound_speed_km_per_s": 4.67, "transverse_sound_speed_km_per_s": 2.38, "mean_sound_speed_km_per_s": 2.67, "debye_temperature_K": 300, "minimum_lattice_thermal_conductivity_W_per_m_K": 0.75}, "ground_state": {"method": "r²SCAN", "program": "dft", "energy_above_hull_meV_per_atom": 0, "magnetic_order": "none"}, "run_times": {"this_property": ["r²SCAN relaxation in a fixed cell for the elastic constants, 3 runs (50 atoms, 3×3×3 k-mesh): from 13 s (1 step) to 48 s (5 steps) on 16 vCPUs (AMD EPYC), summing to 1.8 min."]}}